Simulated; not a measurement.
{"series": "Adsorption of HfCl4 on β-Ga₂O₃(010), beyond DFT", "what_changes": "how the surface is ended", "about": "These values are gathered from the members' own records, and the series may have further members that aren't given here. A pair of members is compared in the methods that have both. The methods disagree on it if two put it in opposite orders, each by more than any stated margin, and it's otherwise too close to tell if one is within that margin. Signs are counted likewise. A percentage is null where the mean size is within the margin. Agreement between methods doesn't show that they're right.", "quantities": [{"quantity": "adsorption energy, in eV", "methods_and_checks": ["Plane-wave PAW DFT, with one adsorbate in a periodic slab's cell. A learned potential proposed the poses, r²SCAN+rVV10 relaxed the best, and the other functionals took its lowest structure, which they relaxed again on metals and left as it was elsewhere, so another form may be lower in them. Each value is for the lowest structure found in which the adsorbate stays whole, counted from the clean slab and the free adsorbate, and is negative for binding. A member that reacted in every start, or in effect in its lowest structure, is missing. Reactions weren't searched for and no barrier was calculated, so a member with no remark on a lower product may be only metastable too. Members can also differ in their cell, as each one's coverage shows, and unlike surfaces in their slab's thickness and in how fully they're ended. The methods beyond DFT are single points on r²SCAN+rVV10's structures. The RPA takes the whole slab and PBEsol's orbitals, and rSE adds renormalised single excitations. A CCSD(T)-corrected value is RPA+rSE's on the slab, or failing that r²SCAN+rVV10's, plus CCSD(T)'s difference from it on a capped cluster."], "members": [{"member": "bare β-Ga₂O₃(010)", "note": "0.7 per nm²; Hf bonded to the surface's O at 2.06 Å, with 1 Ga–O bond of the slab opened; counted from a metastable form of the clean slab; the search also met a lower product of a reaction, at -4.47 eV in r²SCAN+rVV10; in r²SCAN+rVV10 its class is unchecked against measurements; in RPA+rSE its class is unchecked against measurements", "RPA+rSE": -3.83, "RPA": -3.59, "r²SCAN+rVV10": -3.89, "rev-vdW-DF2": -3.36, "RPBE-D3": -2.99, "HSE06-D3": -4.04, "ωB97M-V": -4.02}, {"member": "fluorinated β-Ga₂O₃(010), with 2.9 terminal F and 8.7 bridging F per nm²", "note": "0.7 per nm²; Hf bonded to the surface's F at 2.16 Å, with 1 Ga–F bond of the slab opened; counted from a metastable form of the clean slab; the search also met a lower product of a reaction, at -2.49 eV in r²SCAN+rVV10; in r²SCAN+rVV10 its class is unchecked against measurements; in RPA+rSE its class is unchecked against measurements", "RPA+rSE": -2.37, "RPA": -1.87, "r²SCAN+rVV10": -2.27, "rev-vdW-DF2": -1.6, "RPBE-D3": -0.78, "HSE06-D3": -2.13, "ωB97M-V": -2.26}, {"member": "hydroxylated β-Ga₂O₃(010), with 5.8 terminal OH and 5.8 bridging OH per nm²", "note": "0.7 per nm²; Hf bonded to the surface's O at 2.18 Å, hydrogen-bonded; counted from a metastable form of the clean slab; in r²SCAN+rVV10 its class is unchecked against measurements; in RPA+rSE its class is unchecked against measurements", "RPA+rSE": -2.51, "RPA": -2.28, "r²SCAN+rVV10": -2.52, "rev-vdW-DF2": -2.13, "RPBE-D3": -1.99, "HSE06-D3": -2.64, "ωB97M-V": -2.63}], "agreement": {"margin": 0.05, "all methods": {"on_each_member's_sign": {"agree": 3, "disagree": 0}, "on_each_pair's_order": {"agree": 3, "disagree": 0}}, "RPA against RPA+rSE": {"on_each_member's_sign": {"agree": 3, "disagree": 0}, "on_each_pair's_order": {"agree": 3, "disagree": 0}, "mean_difference": 0.323, "mean_absolute_difference_as_percent_of_the_mean_size": 11.1, "mean_absolute_difference_in_changes_between_members_as_percent_of_their_mean_size": 18.5}, "r²SCAN+rVV10 against RPA+rSE": {"on_each_member's_sign": {"agree": 3, "disagree": 0}, "on_each_pair's_order": {"agree": 3, "disagree": 0}, "mean_difference": 0.01, "mean_absolute_difference_as_percent_of_the_mean_size": 2.0, "mean_absolute_difference_in_changes_between_members_as_percent_of_their_mean_size": 11.0}, "rev-vdW-DF2 against RPA+rSE": {"on_each_member's_sign": {"agree": 3, "disagree": 0}, "on_each_pair's_order": {"agree": 3, "disagree": 0}, "mean_difference": 0.54, "mean_absolute_difference_as_percent_of_the_mean_size": 18.6, "mean_absolute_difference_in_changes_between_members_as_percent_of_their_mean_size": 26.7}, "RPBE-D3 against RPA+rSE": {"on_each_member's_sign": {"agree": 3, "disagree": 0}, "on_each_pair's_order": {"agree": 3, "disagree": 0}, "mean_difference": 0.983, "mean_absolute_difference_as_percent_of_the_mean_size": 33.9, "mean_absolute_difference_in_changes_between_members_as_percent_of_their_mean_size": 73.3}, "HSE06-D3 against RPA+rSE": {"on_each_member's_sign": {"agree": 3, "disagree": 0}, "on_each_pair's_order": {"agree": 3, "disagree": 0}, "mean_difference": -0.0333, "mean_absolute_difference_as_percent_of_the_mean_size": 6.7, "mean_absolute_difference_in_changes_between_members_as_percent_of_their_mean_size": 30.8}, "ωB97M-V against RPA+rSE": {"on_each_member's_sign": {"agree": 3, "disagree": 0}, "on_each_pair's_order": {"agree": 3, "disagree": 0}, "mean_difference": -0.0667, "mean_absolute_difference_as_percent_of_the_mean_size": 4.8, "mean_absolute_difference_in_changes_between_members_as_percent_of_their_mean_size": 20.5}}}]}